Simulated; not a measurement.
{"series": "Reactions with CF3 in the gas: abstraction, at a precursor's C–H", "what_changes": "the precursor, which may be a fragment of one or the product of its earlier exchanges, and may never have been made", "about": "These values are gathered from the members' own records, and the series may have further members that aren't given here. A pair of members is compared in the methods that have both. The methods disagree on it if two put it in opposite orders, each by more than any stated margin, and it's otherwise too close to tell if one is within that margin. Signs are counted likewise. A percentage is null where the mean size is within the margin. Agreement between methods doesn't show that they're right.", "quantities": [{"quantity": "the reaction's enthalpy at 298 K, in kJ/mol", "methods_and_checks": ["Single points in def2-TZVPD in PySCF, on ωB97X-D3(BJ) structures (or in a few cases ωB97X-V's) that the learned potential OrbMol-v2 proposed, with harmonic thermal terms. Each is one reaction of free molecules in the gas, which was listed by rule, and the pair may react faster in another way. Against measurements on small molecules, ωB97M-V missed three of our five marks. Its reaction enthalpies are off by 7 kJ/mol on average (8%) in 27 cases with no transition metal, which passed, and by 20 (24%) in 14 with one, which missed. Its 16 rates of abstraction are off threefold on average, which passed. Its 12 other rates are off twentyfold, and their changes between like cases by 106%, which missed. The worst are its only two of transition metals: Ti(NMe2)4 with NH3 is ten million times too slow, for no known reason, and Fe(CO)4 with H2, which changes spin, 20,000 times too fast. Its 20 activation energies are off by 7 kJ/mol (42%), which missed. In that order CCSD(T), which lacks that Ti case, is off by 6%, 16%, elevenfold, eightfold and 21%. Four more cases have no calculated rate. Nearly all the rates are of silanes and germanes, and none is of Mo, W, Ru, Rh or Ir, nor of an exchange between centres, a silylation, an addition to an oxo or a transfer of O."], "members": [{"member": "Al(C2H5)3 + CF3 → Al(C2H4)(C2H5)2 + CHF3", "ωB97M-V": -85.4, "PW6B95-D3(BJ)": -87.5, "PBE0-D3(BJ)": -81.1, "r²SCAN-D4": -80.6}, {"member": "Al(C2H5)3 + CF3 → Al(CH3CH)(C2H5)2 + CHF3", "ωB97M-V": -59.3, "PW6B95-D3(BJ)": -54.2, "PBE0-D3(BJ)": -52.4, "r²SCAN-D4": -53.9}, {"member": "Al(CH3)2Cl + CF3 → Al(CH2)(CH3)Cl + CHF3", "ωB97M-V": -31.2, "PW6B95-D3(BJ)": -23.3, "PBE0-D3(BJ)": -22.8, "r²SCAN-D4": -23.6}, {"member": "Al(CH3)3 + CF3 → Al(CH2)(CH3)2 + CHF3", "ωB97M-V": -34.5, "PW6B95-D3(BJ)": -26.6, "PBE0-D3(BJ)": -26.0, "r²SCAN-D4": -26.4}, {"member": "Al(CH3CH(CH3)O)(CH3)2 + CF3 → Al(CH3C(CH3)O)(CH3)2 + CHF3", "ωB97M-V": -59.5, "PW6B95-D3(BJ)": -59.8, "PBE0-D3(BJ)": -58.2, "r²SCAN-D4": -57.6}, {"member": "Al(CH3CH(CH3)O)(CH3)2 + CF3 → Al(CH3CH(CH2)O)(CH3)2 + CHF3", "ωB97M-V": -16.4, "PW6B95-D3(BJ)": -10.3, "PBE0-D3(BJ)": -10.8, "r²SCAN-D4": -12.0}, {"member": "Al(CH3CH(CH3)O)(CH3)2 + CF3 → Al(CH3CH(CH3)O)(CH2)(CH3) + CHF3", "ωB97M-V": -30.7, "PW6B95-D3(BJ)": -23.0, "PBE0-D3(BJ)": -22.4, "r²SCAN-D4": -23.1}, {"member": "AlH(CH3)2 + CF3 → AlH(CH2)(CH3) + CHF3", "ωB97M-V": -34.7, "PW6B95-D3(BJ)": -26.8, "PBE0-D3(BJ)": -26.1, "r²SCAN-D4": -26.5}, {"member": "B(CH3)3 + CF3 → B(CH2)(CH3)2 + CHF3", "ωB97M-V": -44.4, "PW6B95-D3(BJ)": -37.0, "PBE0-D3(BJ)": -35.5, "r²SCAN-D4": -34.4}, {"member": "Ga(C2H5)3 + CF3 → Ga(C2H4)(C2H5)2 + CHF3", "ωB97M-V": -73.0, "PW6B95-D3(BJ)": -73.6, "PBE0-D3(BJ)": -65.9, "r²SCAN-D4": -66.5}, {"member": "Ga(C2H5)3 + CF3 → Ga(CH3CH)(C2H5)2 + CHF3", "ωB97M-V": -54.0, "PW6B95-D3(BJ)": -48.8, "PBE0-D3(BJ)": -47.4, "r²SCAN-D4": -49.2}, {"member": "Ga(CH3)3 + CF3 → Ga(CH2)(CH3)2 + CHF3", "ωB97M-V": -30.0, "PW6B95-D3(BJ)": -21.9, "PBE0-D3(BJ)": -21.8, "r²SCAN-D4": -22.8}, {"member": "In(CH3)3 + CF3 → In(CH2)(CH3)2 + CHF3", "ωB97M-V": -26.3, "PW6B95-D3(BJ)": -17.9, "PBE0-D3(BJ)": -18.0, "r²SCAN-D4": -18.9}, {"member": "Pt(MeCp)(CH3)3 + CF3 → Pt(MeCp)(CH2)(CH3)2 + CHF3 (MeCp is methylcyclopentadienyl, C6H7)", "ωB97M-V": -27.8, "PW6B95-D3(BJ)": -22.3, "PBE0-D3(BJ)": -23.0, "r²SCAN-D4": -25.8}, {"member": "Pt(MeCp)(CH3)3 + CF3 → Pt(cyclo[C(CH2)CHCHCHCH])(CH3)3 + CHF3 (MeCp is methylcyclopentadienyl, C6H7)", "ωB97M-V": -58.1, "PW6B95-D3(BJ)": -58.5, "PBE0-D3(BJ)": -55.2, "r²SCAN-D4": -59.7}, {"member": "Si(CH3)3(N(CH3)2) + CF3 → Si(CH2)(CH3)2(N(CH3)2) + CHF3", "ωB97M-V": -21.5, "PW6B95-D3(BJ)": -15.6, "PBE0-D3(BJ)": -15.1, "r²SCAN-D4": -17.2}, {"member": "Si(CH3)3(N(CH3)2) + CF3 → Si(CH3)3(N(CH2)(CH3)) + CHF3", "ωB97M-V": -68.0, "PW6B95-D3(BJ)": -64.0, "PBE0-D3(BJ)": -60.5, "r²SCAN-D4": -59.9}, {"member": "Si(CH3)4 + CF3 → Si(CH2)(CH3)3 + CHF3", "ωB97M-V": -20.3, "PW6B95-D3(BJ)": -13.7, "PBE0-D3(BJ)": -13.5, "r²SCAN-D4": -14.7}, {"member": "SiCl(CH3)3 + CF3 → SiCl(CH2)(CH3)2 + CHF3", "ωB97M-V": -18.8, "PW6B95-D3(BJ)": -12.0, "PBE0-D3(BJ)": -11.7, "r²SCAN-D4": -12.8}, {"member": "SiH(CH3)3 + CF3 → SiH(CH2)(CH3)2 + CHF3", "ωB97M-V": -21.0, "PW6B95-D3(BJ)": -14.1, "PBE0-D3(BJ)": -14.0, "r²SCAN-D4": -15.4}, {"member": "SiH3N(CH3)2 + CF3 → SiH3N(CH2)(CH3) + CHF3", "ωB97M-V": -63.8, "PW6B95-D3(BJ)": -59.2, "PBE0-D3(BJ)": -56.2, "r²SCAN-D4": -55.7}, {"member": "Sn(CH3)4 + CF3 → Sn(CH2)(CH3)3 + CHF3", "ωB97M-V": -15.4, "PW6B95-D3(BJ)": -8.3, "PBE0-D3(BJ)": -8.7, "r²SCAN-D4": -10.5}, {"member": "Ta(CH3)3Cl2 + CF3 → Ta(CH2)(CH3)2Cl2 + CHF3", "ωB97M-V": -38.3, "PW6B95-D3(BJ)": -34.3, "PBE0-D3(BJ)": -32.7, "r²SCAN-D4": -33.2}], "agreement": {"margin": 4.0, "all methods": {"on_each_member's_sign": {"agree": 23, "disagree": 0}, "on_each_pair's_order": {"agree": 212, "disagree": 0, "too_close_to_tell": 41}}, "PW6B95-D3(BJ) against ωB97M-V": {"on_each_member's_sign": {"agree": 23, "disagree": 0}, "on_each_pair's_order": {"agree": 219, "disagree": 0, "too_close_to_tell": 34}, "mean_difference": 5.2, "mean_absolute_difference_as_percent_of_the_mean_size": 13.6, "mean_absolute_difference_in_changes_between_members_as_percent_of_their_mean_size": 14.3}, "PBE0-D3(BJ) against ωB97M-V": {"on_each_member's_sign": {"agree": 23, "disagree": 0}, "on_each_pair's_order": {"agree": 215, "disagree": 0, "too_close_to_tell": 38}, "mean_difference": 6.67, "mean_absolute_difference_as_percent_of_the_mean_size": 16.5, "mean_absolute_difference_in_changes_between_members_as_percent_of_their_mean_size": 8.8}, "r²SCAN-D4 against ωB97M-V": {"on_each_member's_sign": {"agree": 23, "disagree": 0}, "on_each_pair's_order": {"agree": 212, "disagree": 0, "too_close_to_tell": 41}, "mean_difference": 5.74, "mean_absolute_difference_as_percent_of_the_mean_size": 14.5, "mean_absolute_difference_in_changes_between_members_as_percent_of_their_mean_size": 11.9}}}, {"quantity": "the enthalpy of the fastest path's highest saddle over the free reactants at 298 K, in kJ/mol", "methods_and_checks": ["Single points in def2-TZVPD in PySCF, on ωB97X-D3(BJ) structures (or in a few cases ωB97X-V's) that the learned potential OrbMol-v2 proposed, with harmonic thermal terms. Each is one reaction of free molecules in the gas, which was listed by rule, and the pair may react faster in another way. Against measurements on small molecules, ωB97M-V missed three of our five marks. Its reaction enthalpies are off by 7 kJ/mol on average (8%) in 27 cases with no transition metal, which passed, and by 20 (24%) in 14 with one, which missed. Its 16 rates of abstraction are off threefold on average, which passed. Its 12 other rates are off twentyfold, and their changes between like cases by 106%, which missed. The worst are its only two of transition metals: Ti(NMe2)4 with NH3 is ten million times too slow, for no known reason, and Fe(CO)4 with H2, which changes spin, 20,000 times too fast. Its 20 activation energies are off by 7 kJ/mol (42%), which missed. In that order CCSD(T), which lacks that Ti case, is off by 6%, 16%, elevenfold, eightfold and 21%. Four more cases have no calculated rate. Nearly all the rates are of silanes and germanes, and none is of Mo, W, Ru, Rh or Ir, nor of an exchange between centres, a silylation, an addition to an oxo or a transfer of O."], "members": [{"member": "Al(C2H5)3 + CF3 → Al(C2H4)(C2H5)2 + CHF3", "ωB97M-V": 7.2, "PW6B95-D3(BJ)": 5.7, "PBE0-D3(BJ)": 4.5, "r²SCAN-D4": -6.6}, {"member": "Al(C2H5)3 + CF3 → Al(CH3CH)(C2H5)2 + CHF3", "ωB97M-V": 12.3, "PW6B95-D3(BJ)": 9.9, "PBE0-D3(BJ)": 7.7, "r²SCAN-D4": -1.5}, {"member": "Al(CH3)2Cl + CF3 → Al(CH2)(CH3)Cl + CHF3", "ωB97M-V": 30.3, "PW6B95-D3(BJ)": 29.9, "PBE0-D3(BJ)": 26.2, "r²SCAN-D4": 18.0}, {"member": "Al(CH3)3 + CF3 → Al(CH2)(CH3)2 + CHF3", "ωB97M-V": 25.3, "PW6B95-D3(BJ)": 24.4, "PBE0-D3(BJ)": 20.6, "r²SCAN-D4": 12.8}, {"member": "Al(CH3CH(CH3)O)(CH3)2 + CF3 → Al(CH3C(CH3)O)(CH3)2 + CHF3", "ωB97M-V": 0.6, "PW6B95-D3(BJ)": -2.6, "PBE0-D3(BJ)": -3.8, "r²SCAN-D4": -14.5}, {"member": "Al(CH3CH(CH3)O)(CH3)2 + CF3 → Al(CH3CH(CH2)O)(CH3)2 + CHF3", "ωB97M-V": 21.0, "PW6B95-D3(BJ)": 21.8, "PBE0-D3(BJ)": 17.4, "r²SCAN-D4": 8.8}, {"member": "Al(CH3CH(CH3)O)(CH3)2 + CF3 → Al(CH3CH(CH3)O)(CH2)(CH3) + CHF3", "ωB97M-V": 26.8, "PW6B95-D3(BJ)": 24.8, "PBE0-D3(BJ)": 19.3, "r²SCAN-D4": 13.4}, {"member": "AlH(CH3)2 + CF3 → AlH(CH2)(CH3) + CHF3", "ωB97M-V": 27.0, "PW6B95-D3(BJ)": 25.9, "PBE0-D3(BJ)": 22.5, "r²SCAN-D4": 14.5}, {"member": "B(CH3)3 + CF3 → B(CH2)(CH3)2 + CHF3", "ωB97M-V": 24.6, "PW6B95-D3(BJ)": 22.3, "PBE0-D3(BJ)": 16.0, "r²SCAN-D4": 11.0}, {"member": "Ga(C2H5)3 + CF3 → Ga(C2H4)(C2H5)2 + CHF3", "ωB97M-V": 15.1, "PW6B95-D3(BJ)": 15.2, "PBE0-D3(BJ)": 11.7, "r²SCAN-D4": 1.5}, {"member": "Ga(C2H5)3 + CF3 → Ga(CH3CH)(C2H5)2 + CHF3", "ωB97M-V": 15.8, "PW6B95-D3(BJ)": 13.8, "PBE0-D3(BJ)": 8.8, "r²SCAN-D4": 1.2}, {"member": "Ga(CH3)3 + CF3 → Ga(CH2)(CH3)2 + CHF3", "ωB97M-V": 28.5, "PW6B95-D3(BJ)": 27.0, "PBE0-D3(BJ)": 20.8, "r²SCAN-D4": 14.9}, {"member": "In(CH3)3 + CF3 → In(CH2)(CH3)2 + CHF3", "ωB97M-V": 27.5, "PW6B95-D3(BJ)": 27.0, "PBE0-D3(BJ)": 21.6, "r²SCAN-D4": 14.6}, {"member": "Pt(MeCp)(CH3)3 + CF3 → Pt(MeCp)(CH2)(CH3)2 + CHF3 (MeCp is methylcyclopentadienyl, C6H7)", "ωB97M-V": 15.6, "PW6B95-D3(BJ)": 13.4, "PBE0-D3(BJ)": 8.4, "r²SCAN-D4": 2.0}, {"member": "Pt(MeCp)(CH3)3 + CF3 → Pt(cyclo[C(CH2)CHCHCHCH])(CH3)3 + CHF3 (MeCp is methylcyclopentadienyl, C6H7)", "ωB97M-V": 26.8, "PW6B95-D3(BJ)": 22.0, "PBE0-D3(BJ)": 15.6, "r²SCAN-D4": 8.4}, {"member": "Si(CH3)3(N(CH3)2) + CF3 → Si(CH2)(CH3)2(N(CH3)2) + CHF3", "ωB97M-V": 29.9, "PW6B95-D3(BJ)": 27.1, "PBE0-D3(BJ)": 21.3, "r²SCAN-D4": 14.8}, {"member": "Si(CH3)3(N(CH3)2) + CF3 → Si(CH3)3(N(CH2)(CH3)) + CHF3", "ωB97M-V": 6.8, "PW6B95-D3(BJ)": -0.9, "PBE0-D3(BJ)": -4.2, "r²SCAN-D4": -11.5}, {"member": "Si(CH3)4 + CF3 → Si(CH2)(CH3)3 + CHF3", "ωB97M-V": 31.9, "PW6B95-D3(BJ)": 30.3, "PBE0-D3(BJ)": 24.3, "r²SCAN-D4": 19.3}, {"member": "SiCl(CH3)3 + CF3 → SiCl(CH2)(CH3)2 + CHF3", "ωB97M-V": 35.3, "PW6B95-D3(BJ)": 33.6, "PBE0-D3(BJ)": 27.5, "r²SCAN-D4": 22.5}, {"member": "SiH(CH3)3 + CF3 → SiH(CH2)(CH3)2 + CHF3", "ωB97M-V": 32.7, "PW6B95-D3(BJ)": 31.2, "PBE0-D3(BJ)": 25.0, "r²SCAN-D4": 20.1}, {"member": "SiH3N(CH3)2 + CF3 → SiH3N(CH2)(CH3) + CHF3", "ωB97M-V": 13.5, "PW6B95-D3(BJ)": 7.7, "PBE0-D3(BJ)": 2.8, "r²SCAN-D4": -3.8}, {"member": "Sn(CH3)4 + CF3 → Sn(CH2)(CH3)3 + CHF3", "ωB97M-V": 32.6, "PW6B95-D3(BJ)": 31.1, "PBE0-D3(BJ)": 25.2, "r²SCAN-D4": 20.3}, {"member": "Ta(CH3)3Cl2 + CF3 → Ta(CH2)(CH3)2Cl2 + CHF3", "ωB97M-V": 26.2, "PW6B95-D3(BJ)": 23.6, "PBE0-D3(BJ)": 18.0, "r²SCAN-D4": 11.7}], "agreement": {"margin": 4.0, "all methods": {"on_each_member's_sign": {"agree": 15, "disagree": 2, "too_close_to_tell": 6}, "on_each_pair's_order": {"agree": 167, "disagree": 0, "too_close_to_tell": 86}}, "PW6B95-D3(BJ) against ωB97M-V": {"on_each_member's_sign": {"agree": 21, "disagree": 0, "too_close_to_tell": 2}, "on_each_pair's_order": {"agree": 179, "disagree": 0, "too_close_to_tell": 74}, "mean_difference": -2.13, "mean_absolute_difference_as_percent_of_the_mean_size": 9.9, "mean_absolute_difference_in_changes_between_members_as_percent_of_their_mean_size": 18.1}, "PBE0-D3(BJ) against ωB97M-V": {"on_each_member's_sign": {"agree": 20, "disagree": 1, "too_close_to_tell": 2}, "on_each_pair's_order": {"agree": 168, "disagree": 0, "too_close_to_tell": 85}, "mean_difference": -6.79, "mean_absolute_difference_as_percent_of_the_mean_size": 30.4, "mean_absolute_difference_in_changes_between_members_as_percent_of_their_mean_size": 26.0}, "r²SCAN-D4 against ωB97M-V": {"on_each_member's_sign": {"agree": 15, "disagree": 2, "too_close_to_tell": 6}, "on_each_pair's_order": {"agree": 181, "disagree": 0, "too_close_to_tell": 72}, "mean_difference": -14.0, "mean_absolute_difference_as_percent_of_the_mean_size": 62.6, "mean_absolute_difference_in_changes_between_members_as_percent_of_their_mean_size": 17.6}}}]}